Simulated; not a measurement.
{"material": "R3c BiFeO₃(11-20) on P4₂/mnm SnO₂(100)", "family": "junctions of semiconductors and insulators", "design": {"substrate": "SnO2", "film": "BiFeO3", "fit": 1}, "method": "One abrupt interface between two stoichiometric slabs in vacuum, at 0 K, with the film strained to the substrate. Indices are on the axes of each space group's standard setting. Each crystal was relaxed beforehand in r²SCAN+rVV10 in VASP. The learned potential PET-MAD ranked its faces and endings, and with D3 chose the arrangement, and but for magnetic metals and some other magnets set the film's thinning and inner displacements and each slab's far face, which DFT holds as they are. r²SCAN+rVV10 in our DFT code (PAW, 480 eV, dipole correction) relaxed up to 6 Å on each side of the interface, and the same atoms of each slab alone, for up to three pairs of endings. The values are those of the pair with the highest work of separation less the cost of its two cuts, which is the potential's less what the bare slabs gain in DFT. That pair's bare film is then compared, by its shape, with a table, made once beforehand, of the substrates that this library's calculations relaxed for the same cut of its face. Here the most like of them lies clearly above the lowest in a cell that tiles this one, of those with no more paired anions. So the film is also started from that lowest slab, strained to fit, and relaxed and run in the same way as the search's. It ends 0.23 J/m² lower, so the work of separation, the film's bare levels and the dipole are that film's. The field that carries the film's band edges to the interface in the joined cell is still fitted with the search's own film. Band edges are those of the unstrained bulk crystals in HSE06, plus any spin–orbit shift, lined up by the atoms' potentials in each slab's middle, and followed to the interface along any field there. The spin–orbit shifts of SnO₂ are from r²SCAN in VASP.", "check_against_measurements": {"summary": "The valence offsets were compared with published measurements on 103 pairs, whatever face was measured, and the conduction offsets on 40, many of them derived from measured gaps. They were 0.91 and 0.93 eV off (root mean square). Half of the valence offsets were within 0.38 eV, but 19 missed by over 1 eV, and the worst by 3.9 eV. Sorted afterwards, those with a face that is said to be made neutral by a partly filled plane, or with a warning of a field, did no better than predicting no change, and those with a gap of over 6 eV were about 1.2 eV off. The work and the dipole are unchecked. About a fifth of the library was added after this comparison: most of its magnets, ordered alloys and semimetals, every crystal of over 24 atoms, and those with Pr, Nd or a noble gas.", "properties": {"valence offset": {"bar": "missed, with a mean error in a change of 0.92 eV, against a bar of 0.35 and 1.76 for predicting no change", "least_change_taken_as_resolved": "0.95 eV"}, "conduction offset": {"bar": "missed, with a mean error in a change of 0.70 eV, against a bar of 0.35 and 1.42 for predicting no change", "least_change_taken_as_resolved": "0.95 eV"}}}, "known_limit": "Our DFT code often warns that a k-mesh, which is shifted off Γ, lacks the crystal's symmetry. For 107 bulk crystals with that warning, the HSE06 gaps were within 0.1 eV of VASP's. Its effect on the slabs is untested.", "warnings": ["HSE06 can miss a magnet's gap by over 1 eV. It makes those of iron(III)'s and chromium(III)'s oxides too wide, and those of manganese(II)'s compounds too narrow.", "Nothing tests how far the two crystals would react in time, or whether this interface could be grown. Other faces, endings or oxygen contents can give very different values."], "caution": "Some of these results are doubtful; see the notes after them.", "substrate": {"formula": "SnO2", "space_group": "P4_2/mnm", "lattice_lengths_A": [4.752, 4.752, 3.205], "face": "(100)", "cells_in_the_ending": 1, "outer_planes_before_relaxing": "O, Sn at 0.9 Å, O at 1.8 Å, O at 2.4 Å", "on_the_relaxed_bare_face": "each element's outermost atom lies at a depth of 0.0 Å for O and 1.0 Å for Sn", "hse06_gap_eV": 2.85, "r2scan_rvv10_gap_without_spin_orbit_coupling_eV": 1.75, "spin_orbit_coupling_included": true, "bare_ionisation_energy_eV": 9.28, "bare_electron_affinity_eV": 6.43}, "film": {"formula": "BiFeO3", "space_group": "R3c", "lattice_lengths_A": [5.558, 5.558, 13.717], "face": "(11-20)", "cells_in_the_ending": 1, "outer_planes_before_relaxing": "O₂, O at 0.9 Å, Bi₂Fe₂ at 1.3 Å, O at 1.7 Å (the cut goes through a plane of O₃, and leaves it partly filled, with O₂)", "on_the_relaxed_bare_face": "each element's outermost atom lies at a depth of 0.0 Å for O, 0.5 Å for Bi and 1.1 Å for Fe", "space_group_note": "The group is that without the spins. The cell was relaxed in a magnetic order of lower symmetry.", "note": "The lattice lengths are the unstrained crystal's, and the bare levels the strained film's.", "hse06_gap_eV": 3.37, "r2scan_rvv10_gap_without_spin_orbit_coupling_eV": 1.89, "spin_orbit_coupling_included": false, "bare_ionisation_energy_eV": 6.05, "bare_electron_affinity_eV": 2.67}, "fit": "1 cell of BiFeO₃(11-20) on 3 of SnO₂(100), with [1-10-1] along [01-1], in 45.7 Å² and 142 atoms; the film is strained by +3.9% and −0.1% in the plane and −0.1% along its normal", "values": {"valence_offset_eV": 0.91, "conduction_offset_eV": 1.43, "work_of_separation_J_per_m2": 2.18, "shortest_distance_across_A": 1.96, "interface_dipole_eV": -2.33, "alignment": "staggered (type II), with the lower conduction edge in SnO₂ and the higher valence edge in BiFeO₃"}, "standard_errors": {"valence_offset_eV": 0.01, "conduction_offset_eV": 0.01}, "definitions": {"valence_offset_eV": "The film's valence edge less the substrate's.", "conduction_offset_eV": "The film's conduction edge less the substrate's.", "work_of_separation_J_per_m2": "The energy to part the interface into two relaxed slabs, with the film still strained.", "shortest_distance_across_A": "The shortest distance between an atom of the substrate and one of the film.", "interface_dipole_eV": "How far joining raises the film's levels against the substrate's, from where a common vacuum level puts them.", "standard_errors": "Rough allowances for tied endings or joined cells, a field in a slab, charge in r²SCAN's bands or a semimetal's gap on the k-mesh. They aren't statistical, and leave out the method's own error."}, "search": ["the learned potential PET-MAD, with D3's dispersion, relaxed 48 placings of 3 pairs of endings, and has a work of separation of 2.19 J/m² for this one, against its own bare slabs", "SnO₂ ends, before relaxing and in one cell of its face, in O, Sn at 0.9 Å, O at 1.8 Å, O at 2.4 Å", "BiFeO₃ ends, before relaxing and in one cell of its face, in O₂, O at 0.9 Å, Bi₂Fe₂ at 1.3 Å, O at 1.7 Å (the cut goes through a plane of O₃, and leaves it partly filled, with O₂)", "the potential has no spin, and was given Ga in place of Fe"], "other_endings": ["with BiFeO₃ ending in O, O at 0.4 Å, O at 1.1 Å, Bi₂Fe₂ at 1.5 Å (the cut goes through a plane of O₃, and leaves it partly filled, with O), the search's own cells rank 0.01 J/m² behind in the same DFT, and that pair was taken no further", "with BiFeO₃ ending in O, O at 0.4 Å, O at 1.3 Å, Bi₂Fe₂ at 1.7 Å (the cut goes through a plane of O₂, and leaves it partly filled, with O), the search's own cells rank 0.17 J/m² behind in the same DFT, and that pair was taken no further", "another pair of endings ties with the first, in this ranking or in the potential's alone, so its values could have come first"], "bonding": "shortest distance across 1.96 Å (Fe–O, the film's atom first); contacts within 1.17 times their covalent radii and 0.7 Å of both atoms' shortest: Fe–O 2.2 per nm² at 1.96 Å, O–Sn 6.6 per nm² at 2.02–2.15 Å, Bi–O 4.4 per nm² at 2.18–2.30 Å", "magnetism": ["bulk BiFeO₃ is antiferromagnetic, with 4.0 µB on Fe, which came lowest from 6 collinear starts in VASP's r²SCAN before it was relaxed, by 89 meV for each magnetic atom; longer and non-collinear orders weren't tried, and the real crystal's may differ", "in our DFT code's spheres, which differ from VASP's, its magnetic atoms nearest the interface have 3.6 to 3.8 µB on Fe, against 3.5 to 3.6 µB on Fe at the bare face; inside the slab they have 3.7 µB on Fe", "BiFeO₃'s cells are counted as magnetic ones, and its slab's moments needn't cancel", "BiFeO₃'s edges leave out spin–orbit coupling", "with spins started as in the bulk, the joined cell has 0.0 µB, and its parts 0.0"], "moments_of_the_structures_atoms_bohr_magnetons": [0.0, -0.0, 0.0, 0.0, 0.0, 0.0, 0.0, -0.0, -0.0, 0.0, -0.0, -0.0, -0.0, -0.0, 0.0, -0.0, -0.0, -0.0, 0.0, 0.0, -0.0, 0.01, -0.0, -0.11, -0.0, -0.0, 0.0, 0.0, 0.0, 0.0, 0.0, -0.0, -0.0, -0.0, -0.0, -0.0, -0.0, -0.0, -0.0, 0.0, -0.0, -0.0, 0.0, -0.0, -0.0, -0.0, -0.0, 0.0, -0.0, -0.0, 0.0, 0.0, -0.0, 0.0, 0.0, -0.0, -0.0, -0.0, -0.0, -0.0, -0.0, -0.0, -0.0, -0.0, -0.0, -0.0, 0.0, -0.0, -0.0, 0.0, 0.0, 0.04, -0.2, 0.23, -0.17, -0.0, -0.0, 3.46, -3.48, 0.05, 0.18, 0.1, -0.0, -0.05, -0.1, -0.0, 0.0, 3.64, -3.72, 0.07, 0.09, 0.07, -0.1, -0.08, -0.07, -0.0, -0.0, 3.73, -3.73, 0.07, 0.08, 0.09, -0.09, -0.08, -0.07, 0.0, -0.0, 3.73, -3.73, 0.07, 0.07, 0.09, -0.09, -0.08, -0.07, 0.0, -0.0, 3.73, -3.72, 0.07, 0.08, 0.09, -0.08, -0.09, -0.07, -0.0, 0.0, 3.72, -3.73, 0.07, 0.08, 0.03, -0.1, -0.07, -0.1, 0.0, -0.0, 3.76, -3.63, 0.09, -0.06, 0.13], "structure": {"cell_A": [[3.205, 4.752, 0.0], [-6.41, 4.752, 0.0], [0.0, 0.0, 51.2]], "symbols": "O Sn O O Sn O O Sn O O Sn O O Sn O O Sn O O Sn O O Sn O O Sn O O Sn O O Sn O O Sn O O Sn O O Sn O O Sn O O Sn O O Sn O O Sn O O Sn O O Sn O O Sn O O Sn O O Sn O O Sn O O O O Bi Bi Fe Fe O O O O O O Bi Bi Fe Fe O O O O O O Bi Bi Fe Fe O O O O O O Bi Bi Fe Fe O O O O O O Bi Bi Fe Fe O O O O O O Bi Bi Fe Fe O O O O O O Bi Bi Fe Fe O O O", "substrate_atoms": 72, "positions_from_the_learned_potential_A": [[-3.21, 6.48, 6.58], [-1.6, 7.07, 7.61], [-3.2, 8.18, 8.47], [-1.6, 5.72, 9.13], [-3.21, 4.76, 10.01], [-4.81, 3.82, 10.92], [-3.2, 6.2, 11.47], [-1.6, 7.13, 12.39], [-3.2, 8.05, 13.31], [-1.6, 5.68, 13.84], [-3.2, 4.75, 14.76], [-4.81, 3.83, 15.69], [-3.2, 6.2, 16.22], [-1.6, 7.13, 17.14], [-3.2, 8.05, 18.06], [-1.6, 5.68, 18.59], [-3.2, 4.75, 19.51], [-4.8, 3.82, 20.43], [-3.21, 6.19, 20.99], [-1.62, 7.13, 21.9], [-3.19, 8.1, 22.79], [-1.65, 5.7, 23.4], [-3.23, 4.68, 24.26], [-4.91, 3.75, 25.26], [-0.0, 1.73, 6.58], [-4.81, 7.07, 7.61], [0.0, 3.43, 8.47], [-4.81, 5.72, 9.13], [-0.0, 0.01, 10.01], [1.6, 3.82, 10.92], [0.0, 1.45, 11.47], [1.6, 2.38, 12.39], [0.0, 3.3, 13.31], [-4.81, 5.68, 13.84], [0.0, 0.0, 14.76], [1.6, 3.83, 15.69], [-0.0, 1.45, 16.22], [1.6, 2.38, 17.14], [0.0, 3.3, 18.06], [-4.81, 5.68, 18.59], [0.0, 0.0, 19.51], [1.6, 3.84, 20.45], [0.03, 1.46, 20.96], [-4.79, 7.15, 21.91], [-0.02, 3.33, 22.75], [-4.81, 5.71, 23.4], [-0.0, 0.06, 24.32], [1.62, 3.72, 24.97], [-0.0, 6.48, 6.58], [-1.6, 2.32, 7.61], [-3.2, 3.43, 8.47], [1.6, 5.72, 9.13], [-0.0, 4.76, 10.01], [-1.6, 3.82, 10.92], [0.0, 6.2, 11.47], [-1.6, 2.38, 12.39], [-3.2, 3.3, 13.31], [1.6, 5.68, 13.84], [-0.0, 4.75, 14.76], [-1.6, 3.83, 15.69], [0.0, 6.2, 16.22], [-1.6, 2.38, 17.14], [-3.2, 3.3, 18.06], [1.6, 5.68, 18.59], [-0.0, 4.75, 19.51], [-1.61, 3.83, 20.43], [-0.02, 6.18, 21.0], [-1.6, 2.37, 21.84], [-3.2, 3.27, 22.83], [1.65, 5.74, 23.34], [0.02, 4.76, 24.17], [-1.54, 3.87, 25.29], [-3.01, 7.31, 44.45], [-0.93, 2.96, 44.62], [-3.5, 3.67, 44.13], [-1.79, 4.75, 43.78], [1.65, 2.51, 43.3], [-1.34, 1.77, 43.34], [-1.98, 8.52, 43.57], [0.18, 0.62, 43.34], [-3.74, 5.74, 42.18], [0.56, 5.81, 42.29], [-1.09, 3.38, 42.0], [-2.07, 8.01, 41.74], [1.77, 3.49, 41.09], [-6.22, 5.01, 40.69], [-3.04, 2.69, 40.72], [-2.98, 6.59, 40.71], [0.09, 4.33, 40.76], [-1.31, 5.71, 40.35], [1.25, 5.81, 39.6], [-4.13, 5.81, 39.4], [-2.56, 8.22, 39.22], [-0.34, 3.39, 39.08], [-2.94, 3.43, 38.32], [-1.44, 5.08, 37.94], [1.77, 2.71, 37.97], [-1.42, 1.94, 37.98], [-4.63, 4.32, 37.94], [0.27, 1.05, 37.59], [-3.55, 5.76, 36.83], [0.65, 5.84, 36.69], [-0.96, 3.47, 36.45], [-1.95, 8.14, 36.31], [1.87, 3.43, 35.54], [0.17, 0.33, 35.16], [-3.04, 2.71, 35.19], [-3.02, 6.7, 35.2], [0.18, 4.32, 35.16], [-1.33, 5.8, 34.82], [1.26, 5.76, 34.05], [-4.16, 5.84, 33.91], [-2.56, 8.22, 33.67], [-0.34, 3.39, 33.53], [-2.94, 3.43, 32.77], [-1.44, 5.08, 32.39], [1.77, 2.71, 32.42], [-1.42, 1.94, 32.42], [-4.63, 4.32, 32.38], [0.27, 1.05, 32.04], [-3.55, 5.76, 31.27], [0.72, 5.72, 31.18], [-0.92, 3.41, 30.94], [-2.06, 8.2, 30.8], [1.83, 3.33, 29.95], [0.13, 0.32, 29.68], [-3.03, 2.68, 29.74], [-3.11, 6.7, 29.67], [0.19, 4.29, 29.63], [-1.39, 5.82, 29.54], [1.11, 5.77, 28.5], [-4.28, 5.64, 28.49], [-2.63, 8.15, 28.12], [-0.41, 3.44, 27.97], [-2.95, 3.35, 27.49], [-1.46, 5.3, 27.12], [1.63, 2.69, 26.89], [-1.68, 2.07, 26.79], [-4.51, 4.26, 27.06], [-0.06, 1.3, 26.11], [-3.5, 5.76, 25.99], [0.2, 5.96, 25.78]], "relaxed_positions_A": [[-3.21, 6.48, 6.58], [-1.6, 7.07, 7.61], [-3.2, 8.18, 8.47], [-1.6, 5.72, 9.13], [-3.21, 4.76, 10.01], [-4.81, 3.82, 10.92], [-3.2, 6.2, 11.47], [-1.6, 7.13, 12.39], [-3.2, 8.05, 13.31], [-1.6, 5.68, 13.84], [-3.2, 4.75, 14.76], [-4.81, 3.83, 15.69], [-3.2, 6.2, 16.22], [-1.6, 7.13, 17.14], [-3.2, 8.05, 18.06], [-1.6, 5.68, 18.59], [-3.2, 4.75, 19.51], [-4.8, 3.82, 20.42], [-3.21, 6.19, 20.98], [-1.61, 7.14, 21.89], [-3.18, 8.11, 22.77], [-1.63, 5.7, 23.37], [-3.22, 4.69, 24.26], [-4.87, 3.76, 25.22], [-0.0, 1.73, 6.58], [-4.81, 7.07, 7.61], [0.0, 3.43, 8.47], [-4.81, 5.72, 9.13], [-0.0, 0.01, 10.01], [1.6, 3.82, 10.92], [0.0, 1.45, 11.47], [1.6, 2.38, 12.39], [0.0, 3.3, 13.31], [-4.81, 5.68, 13.84], [0.0, 0.0, 14.76], [1.6, 3.83, 15.69], [0.0, 1.45, 16.22], [1.6, 2.38, 17.14], [0.0, 3.3, 18.06], [-4.81, 5.68, 18.59], [0.0, 0.0, 19.51], [1.6, 3.84, 20.43], [0.03, 1.46, 20.95], [-4.79, 7.15, 21.9], [-0.01, 3.34, 22.74], [-4.8, 5.72, 23.38], [0.01, 0.05, 24.31], [1.62, 3.71, 24.96], [-0.0, 6.48, 6.58], [-1.6, 2.32, 7.61], [-3.2, 3.43, 8.47], [1.6, 5.72, 9.13], [-0.0, 4.76, 10.01], [-1.6, 3.82, 10.92], [0.0, 6.2, 11.47], [-1.6, 2.38, 12.39], [-3.2, 3.3, 13.31], [1.6, 5.68, 13.84], [0.0, 4.75, 14.76], [-1.6, 3.83, 15.69], [0.0, 6.2, 16.22], [-1.6, 2.38, 17.14], [-3.2, 3.3, 18.06], [1.6, 5.68, 18.59], [0.0, 4.75, 19.51], [-1.61, 3.82, 20.42], [-0.01, 6.19, 20.98], [-1.59, 2.37, 21.85], [-3.19, 3.28, 22.81], [1.66, 5.74, 23.34], [0.03, 4.77, 24.17], [-1.53, 3.89, 25.28], [-3.03, 7.27, 44.5], [-0.95, 2.93, 44.68], [-3.52, 3.64, 44.18], [-1.81, 4.72, 43.83], [1.63, 2.48, 43.35], [-1.36, 1.74, 43.39], [-2.0, 8.49, 43.62], [0.16, 0.59, 43.4], [-3.76, 5.71, 42.23], [0.54, 5.78, 42.35], [-1.11, 3.35, 42.06], [-2.09, 7.98, 41.79], [1.75, 3.46, 41.15], [-6.24, 4.98, 40.74], [-3.06, 2.66, 40.77], [-3.0, 6.56, 40.76], [0.07, 4.3, 40.81], [-1.33, 5.68, 40.41], [1.23, 5.78, 39.66], [-4.15, 5.78, 39.45], [-2.58, 8.19, 39.28], [-0.36, 3.35, 39.14], [-2.96, 3.4, 38.37], [-1.46, 5.05, 37.99], [1.75, 2.68, 38.02], [-1.44, 1.91, 38.03], [-4.65, 4.29, 37.99], [0.25, 1.02, 37.65], [-3.57, 5.73, 36.88], [0.63, 5.81, 36.74], [-0.98, 3.43, 36.5], [-1.97, 8.11, 36.36], [1.85, 3.4, 35.6], [0.15, 0.3, 35.22], [-3.06, 2.68, 35.25], [-3.04, 6.66, 35.25], [0.16, 4.29, 35.21], [-1.35, 5.77, 34.87], [1.24, 5.73, 34.1], [-4.18, 5.81, 33.96], [-2.58, 8.19, 33.73], [-0.36, 3.35, 33.58], [-2.96, 3.4, 32.82], [-1.46, 5.05, 32.44], [1.75, 2.68, 32.47], [-1.44, 1.91, 32.48], [-4.65, 4.29, 32.44], [0.25, 1.02, 32.09], [-3.57, 5.73, 31.33], [0.69, 5.7, 31.2], [-0.98, 3.38, 30.96], [-2.05, 8.16, 30.83], [1.79, 3.33, 30.01], [0.09, 0.28, 29.72], [-3.04, 2.65, 29.78], [-3.13, 6.66, 29.7], [0.14, 4.27, 29.66], [-1.39, 5.78, 29.53], [1.17, 5.79, 28.51], [-4.31, 5.65, 28.5], [-2.68, 8.13, 28.15], [-0.42, 3.42, 27.95], [-3.01, 3.36, 27.5], [-1.46, 5.31, 27.09], [1.64, 2.67, 26.86], [-1.65, 2.07, 26.85], [-4.57, 4.27, 27.08], [-0.0, 1.26, 26.09], [-3.43, 5.82, 25.96], [0.21, 5.97, 25.79]], "largest_force_eV_per_A": 0.068}, "notes_on_the_results": {"warnings": ["BiFeO₃'s bare levels, and so the dipole, are those of its partly filled plane, and may be far from a real surface's. So may the line-up, where the crystals hardly bond.", "Alone, the slab of BiFeO₃ has rearranged, moving an atom of O by 2.6 Å. Its bare levels are that slab's, and the work is measured against it.", "The joined cell is the search's own, and wasn't started again from the lower bare film, so it may not be the lowest. A lower one would have a higher work, and could have another line-up and dipole.", "The comparison with measurements had each search's own bare slabs and joined cell, so it doesn't test a work that is found this way."]}, "run_times": ["structure search with the learned potential PET-MAD and D3 (142 atoms): 731 s on 16 vCPUs (AMD EPYC).", "r²SCAN+rVV10 potentials and edges of a bulk crystal in our DFT code, 2 runs (6 to 10 atoms): 6 to 40 s each on 16 vCPUs (AMD EPYC, Intel Xeon).", "HSE06 band edges of a bulk crystal in our DFT code, 2 runs (6 to 10 atoms): 5 to 28 s each on 16 vCPUs (AMD EPYC).", "r²SCAN+rVV10 relaxation of a slab in our DFT code, 7 runs (70 to 142 atoms): 56 to 1,130 s each on 16 vCPUs (AMD EPYC, Intel Xeon).", "r²SCAN+rVV10 single point of a slab in our DFT code, 3 runs (142 atoms): 188 to 411 s each on 60 vCPUs (AMD EPYC, Intel Xeon).", "r²SCAN+rVV10 single point of a slab in our DFT code, 4 runs (70 to 72 atoms): 36 to 118 s each on 16 vCPUs (AMD EPYC, Intel Xeon).", "r²SCAN+rVV10 relaxation of the film that starts from the table's slab in our DFT code (70 atoms): 214 s on 16 vCPUs (Intel Xeon).", "r²SCAN+rVV10 single point of the film that starts from the table's slab in our DFT code (70 atoms): 309 s on 16 vCPUs (Intel Xeon).", "HSE06 band edges of SnO₂, at listed points and over the zone, in our DFT code (6 atoms): 7 s on 16 vCPUs (AMD EPYC).", "HSE06 band edges of BiFeO₃, at listed points and over the zone, in our DFT code (10 atoms): 37 s on 16 vCPUs (Intel Xeon)."]}